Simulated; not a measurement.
{"material": "Aea2 Si₂CN₄(100) on F-43m InAs(110)", "family": "junctions of semiconductors and insulators", "design": {"substrate": "InAs", "film": "Si2CN4", "fit": 1}, "method": "One abrupt interface between two stoichiometric slabs in vacuum, at 0 K, with the film strained to the substrate. Indices are on the axes of each space group's standard setting. Each crystal was relaxed beforehand in r²SCAN+rVV10 in VASP. The learned potential PET-MAD ranked its faces and endings, and with D3 chose the arrangement, and but for magnetic metals and some other magnets set the film's thinning and inner displacements and each slab's far face, which DFT holds as they are. r²SCAN+rVV10 in our DFT code (PAW, 480 eV, dipole correction) relaxed up to 6 Å on each side of the interface, and the same atoms of each slab alone, for up to three pairs of endings. The values are those of the pair with the highest work of separation less the cost of its two cuts, which is the potential's less what the bare slabs gain in DFT. Band edges are those of the unstrained bulk crystals in HSE06, plus any spin–orbit shift from r²SCAN in VASP, lined up by the atoms' potentials in each slab's middle, and followed to the interface along any field there.", "check_against_measurements": {"summary": "The valence offsets were compared with published measurements on 103 pairs, whatever face was measured, and the conduction offsets on 40, many of them derived from measured gaps. They were 0.91 and 0.93 eV off (root mean square). Half of the valence offsets were within 0.38 eV, but 19 missed by over 1 eV, and the worst by 3.9 eV. Sorted afterwards, those with a face that is said to be made neutral by a partly filled plane, or with a warning of a field, did no better than predicting no change, and those with a gap of over 6 eV were about 1.2 eV off. The work and the dipole are unchecked. About a fifth of the library was added after this comparison: most of its magnets, ordered alloys and semimetals, every crystal of over 24 atoms, and those with Pr, Nd or a noble gas.", "properties": {"valence offset": {"bar": "missed, with a mean error in a change of 0.92 eV, against a bar of 0.35 and 1.76 for predicting no change", "least_change_taken_as_resolved": "0.95 eV"}, "conduction offset": {"bar": "missed, with a mean error in a change of 0.70 eV, against a bar of 0.35 and 1.42 for predicting no change", "least_change_taken_as_resolved": "0.95 eV"}}}, "known_limit": "Our DFT code often warns that a k-mesh, which is shifted off Γ, lacks the crystal's symmetry. For 107 bulk crystals with that warning, the HSE06 gaps were within 0.1 eV of VASP's. Its effect on the slabs is untested.", "warnings": ["Nothing tests how far the two crystals would react in time, or whether this interface could be grown. Other faces, endings or oxygen contents can give very different values."], "caution": "Some of these results are doubtful; see the notes after them.", "substrate": {"formula": "InAs", "space_group": "F-43m", "lattice_lengths_A": [6.088, 6.088, 6.088], "face": "(110)", "cells_in_the_ending": 1, "outer_planes_before_relaxing": "InAs, InAs at 2.2 Å", "on_the_relaxed_bare_face": "each element's outermost atom lies at a depth of 0.0 Å for As and 0.7 Å for In", "hse06_gap_eV": 0.29, "r2scan_rvv10_gap_without_spin_orbit_coupling_eV": 0.12, "spin_orbit_coupling_included": true, "bare_ionisation_energy_eV": 5.13, "bare_electron_affinity_eV": 4.84}, "film": {"formula": "Si2CN4", "space_group": "Aea2", "lattice_lengths_A": [5.447, 13.937, 4.835], "face": "(100)", "cells_in_the_ending": 1, "outer_planes_before_relaxing": "SiN, CN₂ at 0.7 Å, SiN at 1.3 Å, SiN at 2.8 Å", "on_the_relaxed_bare_face": "each element's outermost atom lies at a depth of 0.0 Å for N, 0.5 Å for Si and 0.5 Å for C", "note": "The lattice lengths are the unstrained crystal's, and the bare levels the strained film's.", "hse06_gap_eV": 5.77, "r2scan_rvv10_gap_without_spin_orbit_coupling_eV": 4.9, "spin_orbit_coupling_included": false, "bare_ionisation_energy_eV": 7.79, "bare_electron_affinity_eV": 2.03}, "fit": "3 cells of Si₂CN₄(100) on 4 of InAs(110), with [01-1] along [1-1-2], in 104.8 Å² and 235 atoms; the film is strained by +2.8% and +0.9% in the plane and −1.1% along its normal", "values": {"valence_offset_eV": -1.7, "conduction_offset_eV": 3.78, "work_of_separation_J_per_m2": 0.78, "shortest_distance_across_A": 1.89, "interface_dipole_eV": 0.97, "alignment": "straddling (type I), with the lower conduction edge in InAs and the higher valence edge in InAs"}, "standard_errors": {}, "definitions": {"valence_offset_eV": "The film's valence edge less the substrate's.", "conduction_offset_eV": "The film's conduction edge less the substrate's.", "work_of_separation_J_per_m2": "The energy to part the interface into two relaxed slabs, with the film still strained.", "shortest_distance_across_A": "The shortest distance between an atom of the substrate and one of the film.", "interface_dipole_eV": "How far joining raises the film's levels against the substrate's, from where a common vacuum level puts them."}, "search": ["the learned potential PET-MAD, with D3's dispersion, relaxed 32 placings, and has a work of separation of 0.78 J/m² for this one", "InAs ends, before relaxing and in one cell of its face, in InAs, InAs at 2.2 Å", "Si₂CN₄ ends, before relaxing and in one cell of its face, in SiN, CN₂ at 0.7 Å, SiN at 1.3 Å, SiN at 2.8 Å"], "other_endings": [], "bonding": "shortest distance across 1.89 Å (N–As, the film's atom first); contacts within 1.17 times their covalent radii and 0.7 Å of both atoms' shortest: N–As 1.0 per nm² at 1.89 Å, N–In 1.9 per nm² at 2.17–2.28 Å, Si–As 1.9 per nm² at 2.35–2.50 Å, Si–In 1.0 per nm² at 2.54 Å", "structure": {"cell_A": [[4.305, 6.088, 0.0], [-12.914, 6.088, 0.0], [0.0, 0.0, 56.0]], "symbols": "In As In As In As In As In As In As In As In As In As In As In As In As In As In As In As In As In As In As In As In As In As In As In As In As In As In As In As In As In As In As In As In As In As In As In As In As In As In As In As In As In As In As In As In As N Si N C N Si N N Si N C N Si N N Si N C N Si N N Si N C N Si N N Si N C N Si N N Si N C N Si N N Si N C N Si N N Si N C N Si N N Si N C N Si N N Si N C N Si N N Si N C N Si N N Si N C N Si N N Si N C N Si N N Si N C N Si N N Si N C N Si N N Si N C N Si N N Si N C N Si N N Si N C N Si N N Si N C N Si N N Si N C N Si N N Si N C N Si N", "substrate_atoms": 88, "positions_from_the_learned_potential_A": [[-8.61, 6.52, 8.24], [-6.45, 7.81, 7.5], [-6.45, 9.12, 9.81], [-8.6, 10.64, 9.94], [-8.61, 6.11, 12.09], [-6.45, 7.64, 12.03], [-6.46, 9.13, 14.21], [-8.61, 10.65, 14.21], [-8.61, 6.09, 16.36], [-6.46, 7.61, 16.36], [-6.46, 9.13, 18.51], [-8.61, 4.57, 18.51], [-8.61, 6.09, 20.66], [-6.46, 7.61, 20.66], [-6.46, 9.13, 22.82], [-8.61, 10.65, 22.82], [-8.6, 6.05, 24.97], [-6.45, 7.56, 24.94], [-6.53, 9.01, 27.12], [-8.6, 10.6, 26.94], [-8.69, 6.19, 29.09], [-6.85, 7.95, 29.46], [-4.3, 6.52, 8.24], [-2.15, 7.81, 7.5], [-2.14, 9.12, 9.81], [-8.6, 4.55, 9.94], [-4.3, 6.11, 12.09], [-2.15, 7.64, 12.03], [-2.15, 9.13, 14.21], [-8.61, 4.57, 14.21], [-4.3, 6.09, 16.36], [-2.15, 7.61, 16.36], [-6.46, 3.04, 18.51], [-4.3, 4.57, 18.51], [-4.3, 6.09, 20.66], [-2.15, 7.61, 20.66], [-2.15, 9.13, 22.82], [-8.61, 4.57, 22.82], [-4.26, 6.1, 24.99], [-2.13, 7.68, 25.07], [-6.33, 3.31, 27.1], [-8.68, 4.48, 27.11], [-4.65, 6.73, 29.06], [-2.78, 8.57, 29.68], [0.0, 0.43, 8.24], [-10.76, 7.81, 7.5], [-10.75, 9.12, 9.81], [0.01, 4.55, 9.94], [0.0, 0.02, 12.09], [-10.76, 7.64, 12.03], [2.15, 3.04, 14.21], [0.0, 4.57, 14.21], [-8.61, 12.18, 16.36], [-10.76, 7.61, 16.36], [2.15, 3.04, 18.51], [-8.61, 10.65, 18.51], [0.0, 0.0, 20.66], [-10.76, 7.61, 20.66], [2.15, 3.04, 22.82], [0.0, 4.57, 22.82], [-0.03, 0.05, 24.88], [-10.75, 7.57, 24.91], [2.11, 3.12, 26.94], [-0.13, 4.43, 27.08], [-0.13, 0.28, 28.72], [-10.82, 7.62, 29.01], [0.0, 6.52, 8.24], [-2.15, 1.72, 7.5], [-2.14, 3.03, 9.81], [-4.3, 4.55, 9.94], [0.0, 6.11, 12.09], [-2.15, 1.55, 12.03], [-2.15, 3.04, 14.21], [-4.3, 4.57, 14.21], [-0.0, 6.09, 16.36], [-2.15, 1.52, 16.36], [-2.15, 3.04, 18.51], [-0.0, 4.57, 18.51], [0.0, 6.09, 20.66], [-2.15, 1.52, 20.66], [-2.15, 3.04, 22.82], [-4.3, 4.57, 22.82], [-0.05, 6.06, 25.0], [-2.22, 1.51, 24.92], [-2.22, 2.83, 27.19], [-4.16, 4.74, 27.31], [0.29, 5.31, 29.49], [-2.33, 1.33, 29.3], [-1.62, 4.88, 48.5], [-1.07, 3.46, 47.99], [-1.94, 2.04, 48.02], [-3.05, 1.5, 47.97], [0.23, 7.0, 47.92], [-1.19, 6.12, 47.47], [0.44, 3.28, 47.2], [-0.84, 5.42, 45.87], [0.45, 4.26, 45.73], [1.95, 5.04, 45.51], [-4.3, 3.73, 45.24], [-3.33, 4.41, 44.99], [-2.07, 5.53, 44.65], [0.15, 3.08, 44.49], [-1.28, 5.12, 43.17], [-0.62, 3.52, 43.0], [-1.92, 2.48, 42.63], [-2.83, 1.71, 42.48], [0.6, 6.97, 42.32], [-0.93, 6.31, 41.97], [0.65, 3.41, 41.8], [-0.78, 5.44, 40.47], [0.51, 4.28, 40.3], [2.04, 4.93, 39.96], [-4.26, 3.73, 39.79], [-3.36, 4.51, 39.64], [-2.05, 5.54, 39.28], [0.15, 3.08, 39.1], [-1.28, 5.12, 37.79], [-0.62, 3.52, 37.61], [-1.92, 2.48, 37.24], [-2.83, 1.71, 37.09], [0.6, 6.97, 36.93], [-0.93, 6.31, 36.58], [0.65, 3.41, 36.42], [-0.77, 5.43, 35.1], [0.58, 4.33, 34.94], [2.05, 5.15, 34.66], [-4.29, 3.7, 34.44], [-3.28, 4.35, 34.32], [-2.06, 5.48, 33.95], [0.31, 3.15, 33.69], [-1.31, 5.16, 32.43], [-0.54, 3.61, 32.24], [-1.81, 2.48, 32.18], [-2.87, 1.91, 32.19], [0.4, 7.38, 32.25], [-0.84, 6.52, 31.45], [0.58, 3.58, 30.96], [-4.49, 8.94, 48.5], [-3.94, 7.51, 47.99], [-4.81, 6.1, 48.02], [-5.92, 5.56, 47.97], [-6.95, 4.97, 47.92], [-8.37, 4.09, 47.47], [-2.43, 7.34, 47.2], [-3.71, 9.48, 45.87], [-2.42, 8.32, 45.73], [-5.23, 3.01, 45.51], [-7.17, 7.79, 45.24], [-6.2, 8.47, 44.99], [-4.94, 9.59, 44.65], [-2.72, 7.14, 44.49], [-4.15, 9.17, 43.17], [-3.48, 7.57, 43.0], [-4.79, 6.54, 42.63], [-5.7, 5.77, 42.48], [-6.57, 4.94, 42.32], [-8.1, 4.28, 41.97], [-2.22, 7.47, 41.8], [-3.65, 9.5, 40.47], [-2.36, 8.34, 40.3], [-5.13, 2.91, 39.96], [-7.13, 7.79, 39.79], [-6.23, 8.57, 39.64], [-4.92, 9.6, 39.28], [-2.72, 7.14, 39.1], [-4.15, 9.17, 37.79], [-3.48, 7.57, 37.61], [-4.79, 6.54, 37.24], [-5.7, 5.77, 37.09], [-6.57, 4.94, 36.93], [-8.1, 4.28, 36.58], [-2.22, 7.47, 36.42], [-3.69, 9.49, 35.08], [-2.42, 8.32, 34.93], [-5.27, 3.01, 34.54], [-7.17, 7.79, 34.43], [-6.22, 8.52, 34.33], [-4.97, 9.59, 33.91], [-2.81, 7.05, 33.81], [-4.24, 9.01, 32.44], [-3.5, 7.46, 32.3], [-4.59, 6.26, 31.66], [-5.59, 5.57, 31.8], [-6.54, 4.84, 31.84], [-8.03, 4.11, 31.3], [-2.21, 7.56, 31.18], [-11.66, 6.91, 48.5], [-11.11, 5.49, 47.99], [-7.68, 10.15, 48.02], [-8.79, 9.62, 47.97], [-9.82, 9.03, 47.92], [-11.24, 8.15, 47.47], [-9.6, 5.31, 47.2], [-10.89, 7.45, 45.87], [-9.59, 6.29, 45.73], [-8.1, 7.07, 45.51], [2.88, 5.76, 45.24], [-0.46, 0.36, 44.99], [0.8, 1.47, 44.65], [-9.89, 5.11, 44.49], [-11.33, 7.14, 43.17], [-10.66, 5.54, 43.0], [-7.66, 10.6, 42.63], [-8.57, 9.83, 42.48], [-9.44, 9.0, 42.32], [-10.97, 8.34, 41.97], [-9.39, 5.44, 41.8], [-10.83, 7.47, 40.47], [-9.54, 6.31, 40.3], [-8.0, 6.96, 39.96], [2.91, 5.76, 39.79], [-0.49, 0.45, 39.64], [0.82, 1.49, 39.28], [-9.9, 5.11, 39.1], [-11.33, 7.14, 37.79], [-10.66, 5.54, 37.61], [-7.66, 10.6, 37.24], [-8.57, 9.83, 37.09], [-9.44, 9.0, 36.93], [-10.97, 8.34, 36.58], [-9.39, 5.44, 36.42], [-10.83, 7.46, 35.07], [-9.57, 6.29, 34.91], [-8.08, 7.02, 34.53], [2.99, 5.84, 34.35], [-0.34, 0.4, 34.04], [0.93, 1.53, 33.79], [-9.9, 5.11, 33.67], [-11.13, 7.27, 32.27], [-10.48, 5.62, 32.08], [-7.54, 10.76, 31.63], [-8.55, 10.11, 31.56], [-9.55, 9.45, 31.44], [-11.01, 8.61, 31.12], [-9.18, 5.29, 31.0]], "relaxed_positions_A": [[-8.61, 6.52, 8.24], [-6.45, 7.81, 7.5], [-6.45, 9.12, 9.81], [-8.6, 10.64, 9.94], [-8.61, 6.11, 12.09], [-6.45, 7.64, 12.03], [-6.46, 9.13, 14.21], [-8.61, 10.65, 14.21], [-8.61, 6.09, 16.36], [-6.46, 7.61, 16.36], [-6.46, 9.13, 18.51], [-8.61, 4.57, 18.51], [-8.61, 6.09, 20.66], [-6.46, 7.61, 20.66], [-6.46, 9.13, 22.82], [-8.61, 10.65, 22.82], [-8.59, 6.05, 24.98], [-6.44, 7.57, 24.95], [-6.52, 9.0, 27.15], [-8.59, 10.59, 26.97], [-8.7, 6.23, 29.08], [-6.82, 7.94, 29.52], [-4.3, 6.52, 8.24], [-2.15, 7.81, 7.5], [-2.14, 9.12, 9.81], [-8.6, 4.55, 9.94], [-4.3, 6.11, 12.09], [-2.15, 7.64, 12.03], [-2.15, 9.13, 14.21], [-8.61, 4.57, 14.21], [-4.3, 6.09, 16.36], [-2.15, 7.61, 16.36], [-6.46, 3.04, 18.51], [-4.3, 4.57, 18.51], [-4.3, 6.09, 20.66], [-2.15, 7.61, 20.66], [-2.15, 9.13, 22.82], [-8.61, 4.57, 22.82], [-4.26, 6.08, 25.01], [-2.13, 7.69, 25.07], [-6.32, 3.29, 27.14], [-8.67, 4.49, 27.12], [-4.67, 6.67, 29.03], [-2.84, 8.55, 29.66], [0.0, 0.43, 8.24], [-10.76, 7.81, 7.5], [-10.75, 9.12, 9.81], [0.01, 4.55, 9.94], [0.0, 0.02, 12.09], [-10.76, 7.64, 12.03], [2.15, 3.04, 14.21], [0.0, 4.57, 14.21], [-8.61, 12.18, 16.36], [-10.76, 7.61, 16.36], [2.15, 3.04, 18.51], [-8.61, 10.65, 18.51], [0.0, 0.0, 20.66], [-10.76, 7.61, 20.66], [2.15, 3.04, 22.82], [0.0, 4.57, 22.82], [-0.02, 0.03, 24.91], [-10.74, 7.57, 24.91], [2.09, 3.15, 26.92], [-0.15, 4.45, 27.08], [-0.1, 0.24, 28.79], [-10.82, 7.66, 29.0], [0.0, 6.52, 8.24], [-2.15, 1.72, 7.5], [-2.14, 3.03, 9.81], [-4.3, 4.55, 9.94], [0.0, 6.11, 12.09], [-2.15, 1.55, 12.03], [-2.15, 3.04, 14.21], [-4.3, 4.57, 14.21], [0.0, 6.09, 16.36], [-2.15, 1.52, 16.36], [-2.15, 3.04, 18.51], [0.0, 4.57, 18.51], [0.0, 6.09, 20.66], [-2.15, 1.52, 20.66], [-2.15, 3.04, 22.82], [-4.3, 4.57, 22.82], [-0.05, 6.06, 25.0], [-2.22, 1.49, 24.91], [-2.17, 2.76, 27.2], [-4.12, 4.7, 27.3], [0.32, 5.33, 29.5], [-2.28, 1.32, 29.35], [-1.61, 4.91, 48.49], [-1.06, 3.48, 47.98], [-1.94, 2.06, 48.01], [-3.04, 1.53, 47.97], [0.23, 7.03, 47.92], [-1.19, 6.15, 47.46], [0.45, 3.31, 47.2], [-0.84, 5.45, 45.87], [0.46, 4.29, 45.73], [1.95, 5.07, 45.5], [-4.29, 3.76, 45.24], [-3.33, 4.44, 44.99], [-2.06, 5.55, 44.65], [0.16, 3.1, 44.49], [-1.28, 5.14, 43.17], [-0.61, 3.54, 43.0], [-1.91, 2.51, 42.63], [-2.82, 1.74, 42.48], [0.61, 7.0, 42.31], [-0.92, 6.33, 41.97], [0.66, 3.44, 41.8], [-0.78, 5.47, 40.47], [0.51, 4.3, 40.3], [2.05, 4.96, 39.95], [-4.26, 3.76, 39.79], [-3.35, 4.54, 39.64], [-2.04, 5.57, 39.27], [0.15, 3.11, 39.1], [-1.28, 5.14, 37.78], [-0.61, 3.54, 37.61], [-1.91, 2.51, 37.24], [-2.82, 1.74, 37.09], [0.61, 7.0, 36.93], [-0.92, 6.33, 36.58], [0.66, 3.44, 36.42], [-0.76, 5.46, 35.1], [0.58, 4.35, 34.93], [2.06, 5.18, 34.66], [-4.27, 3.73, 34.45], [-3.27, 4.39, 34.35], [-2.05, 5.51, 33.95], [0.32, 3.18, 33.69], [-1.32, 5.18, 32.42], [-0.56, 3.62, 32.24], [-1.82, 2.47, 32.21], [-2.89, 1.93, 32.2], [0.35, 7.43, 32.22], [-0.86, 6.53, 31.4], [0.56, 3.59, 30.96], [-4.48, 8.97, 48.49], [-3.93, 7.54, 47.98], [-4.81, 6.12, 48.01], [-5.91, 5.59, 47.97], [-6.94, 5.0, 47.92], [-8.36, 4.12, 47.46], [-2.42, 7.37, 47.2], [-3.71, 9.51, 45.87], [-2.41, 8.35, 45.73], [-5.22, 3.04, 45.5], [-7.16, 7.82, 45.24], [-6.2, 8.5, 44.99], [-4.93, 9.61, 44.65], [-2.71, 7.16, 44.49], [-4.14, 9.2, 43.17], [-3.48, 7.6, 43.0], [-4.78, 6.57, 42.63], [-5.69, 5.8, 42.48], [-6.56, 4.97, 42.31], [-8.1, 4.31, 41.97], [-2.21, 7.5, 41.8], [-3.65, 9.53, 40.47], [-2.36, 8.36, 40.3], [-5.13, 2.93, 39.95], [-7.13, 7.82, 39.79], [-6.22, 8.6, 39.64], [-4.91, 9.63, 39.27], [-2.72, 7.17, 39.1], [-4.14, 9.2, 37.78], [-3.48, 7.6, 37.61], [-4.78, 6.57, 37.24], [-5.69, 5.8, 37.09], [-6.56, 4.97, 36.93], [-8.1, 4.31, 36.58], [-2.21, 7.5, 36.42], [-3.69, 9.52, 35.08], [-2.41, 8.35, 34.93], [-5.26, 3.04, 34.55], [-7.16, 7.8, 34.43], [-6.22, 8.54, 34.36], [-4.98, 9.61, 33.91], [-2.79, 7.09, 33.81], [-4.25, 9.03, 32.44], [-3.51, 7.48, 32.31], [-4.59, 6.25, 31.71], [-5.59, 5.55, 31.8], [-6.54, 4.82, 31.79], [-8.05, 4.12, 31.3], [-2.25, 7.57, 31.16], [-11.66, 6.94, 48.49], [-11.11, 5.51, 47.98], [-7.68, 10.18, 48.01], [-8.78, 9.65, 47.97], [-9.81, 9.06, 47.92], [-11.23, 8.18, 47.46], [-9.59, 5.34, 47.2], [-10.88, 7.48, 45.87], [-9.59, 6.32, 45.73], [-8.09, 7.1, 45.5], [2.88, 5.79, 45.24], [-0.46, 0.38, 44.99], [0.8, 1.5, 44.65], [-9.89, 5.13, 44.49], [-11.32, 7.17, 43.17], [-10.65, 5.57, 43.0], [-7.65, 10.63, 42.63], [-8.56, 9.85, 42.48], [-9.43, 9.03, 42.31], [-10.97, 8.36, 41.97], [-9.39, 5.47, 41.8], [-10.82, 7.5, 40.47], [-9.53, 6.33, 40.3], [-8.0, 6.99, 39.95], [2.92, 5.79, 39.79], [-0.48, 0.48, 39.64], [0.83, 1.51, 39.27], [-9.89, 5.14, 39.1], [-11.32, 7.17, 37.78], [-10.65, 5.57, 37.61], [-7.65, 10.63, 37.24], [-8.56, 9.85, 37.09], [-9.43, 9.03, 36.93], [-10.97, 8.36, 36.58], [-9.39, 5.47, 36.42], [-10.82, 7.49, 35.07], [-9.57, 6.3, 34.9], [-8.07, 7.02, 34.51], [3.01, 5.85, 34.35], [-0.32, 0.41, 34.04], [0.93, 1.55, 33.78], [-9.91, 5.13, 33.66], [-11.13, 7.29, 32.27], [-10.49, 5.64, 32.07], [-7.55, 10.81, 31.56], [-8.56, 10.14, 31.53], [-9.57, 9.48, 31.45], [-11.02, 8.64, 31.13], [-9.2, 5.3, 30.98]], "largest_force_eV_per_A": 0.028}, "notes_on_the_results": {"warnings": ["r²SCAN all but closes InAs's gap, so its edges are less sure.", "The joined cell has rearranged, moving an atom of As in InAs by 1.2 Å, and another search could end elsewhere."]}, "run_times": ["structure search with the learned potential PET-MAD and D3 (235 atoms): 920 s on 16 vCPUs (AMD EPYC).", "r²SCAN+rVV10 potentials and edges of a bulk crystal in our DFT code, 2 runs (2 to 14 atoms): 4 to 5 s each on 16 vCPUs (AMD EPYC).", "HSE06 band edges of a bulk crystal in our DFT code, 2 runs (2 to 14 atoms): 6 to 16 s each on 16 vCPUs (AMD EPYC).", "r²SCAN+rVV10 relaxation of a slab in our DFT code, 3 runs (88 to 235 atoms): 91 to 757 s each on 16 vCPUs (AMD EPYC).", "r²SCAN+rVV10 single point of a slab in our DFT code, 3 runs (88 to 235 atoms): 74 to 329 s each on 16 vCPUs (AMD EPYC, Intel Xeon)."]}